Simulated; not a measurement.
{"formula": "Ca3LaIn4", "space_group": "P4/mmm", "property": "Bader charges", "method": {"name": "r²SCAN, with Bader's analysis of the density", "program": "our DFT code", "known_error": "In our tests on over 100 crystals, our DFT code's and VASP's mean charges of an element differed by 0.01 e in the median, and by about 0.3 e at most, in perchlorates, where our DFT code's match a calculation with all the electrons."}, "notes": ["Sites are numbered by element in the order of the structure's list, and are given only where an element's atoms differ by 0.05 e or more.", "A Bader charge is not an oxidation state: in a salt it's usually smaller, and in an alloy it also counts how the atoms share the space.", "Our own script averages the atoms' charges, and gives any maximum of the density on a bond between two like atoms of a non-metal or metalloid to those atoms.", "Electrons between the atoms, as in an electride, count as an atom's unless the density has a maximum there."], "structure": {"cell": {"a": 3.855, "c": 15.583}, "sites": [["Ca", "1a", 0, 0, 0], ["Ca", "2g", 0, 0, 0.2442], ["La", "1b", 0, 0, 0.5], ["In", "2h", 0.5, 0.5, 0.1241], ["In", "2h", 0.5, 0.5, 0.3654]], "relaxed_in": "r²SCAN", "starting_structure": "a guess, made by putting other elements into a known structure and scaling its cell"}, "values": {"mean_charges_e": {"Ca": 1.31, "La": 1.17, "In": -1.27}, "charges_of_unlike_sites_e": {"In1": -1.32, "In2": -1.23}, "mean_basin_volumes_Å3": {"Ca": 15.5, "La": 26.6, "In": 39.6}}, "ground_state": {"method": "r²SCAN", "program": "our DFT code", "energy_above_hull_meV_per_atom": 8, "magnetic_order": "none"}, "run_times": {"this_property": ["Our DFT code, r²SCAN single point with Bader charges (8 atoms, 392 k-points): 25 s on 4 vCPUs (Intel Xeon)."]}}